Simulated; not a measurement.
{"material": "Fd-3m Mg₂GeO₄(111) on P6₃/mmc InGaO₃(0001)", "family": "junctions of semiconductors and insulators", "design": {"substrate": "InGaO3", "film": "Mg2GeO4", "fit": 1}, "method": "One abrupt interface between two stoichiometric slabs in vacuum, at 0 K, with the film strained to the substrate. Indices are on the axes of each space group's standard setting. Each crystal was relaxed beforehand in r²SCAN+rVV10 in VASP. The learned potential PET-MAD ranked its faces and endings, and with D3 chose the arrangement, and but for magnetic metals and some other magnets set the film's thinning and inner displacements and each slab's far face, which DFT holds as they are. r²SCAN+rVV10 in our DFT code (PAW, 480 eV, dipole correction) relaxed up to 6 Å on each side of the interface, and the same atoms of each slab alone, for up to three pairs of endings. The values are those of the pair with the highest work of separation less the cost of its two cuts, which is the potential's less what the bare slabs gain in DFT. Band edges are those of the unstrained bulk crystals in HSE06, plus any spin–orbit shift from r²SCAN in VASP, lined up by the atoms' potentials in each slab's middle, and followed to the interface along any field there.", "check_against_measurements": {"summary": "The valence offsets were compared with published measurements on 103 pairs, whatever face was measured, and the conduction offsets on 40, many of them derived from measured gaps. They were 0.91 and 0.93 eV off (root mean square). Half of the valence offsets were within 0.38 eV, but 19 missed by over 1 eV, and the worst by 3.9 eV. Sorted afterwards, those with a face that is said to be made neutral by a partly filled plane, or with a warning of a field, did no better than predicting no change, and those with a gap of over 6 eV were about 1.2 eV off. The work and the dipole are unchecked. About a fifth of the library was added after this comparison: most of its magnets, ordered alloys and semimetals, every crystal of over 24 atoms, and those with Pr, Nd or a noble gas.", "properties": {"valence offset": {"bar": "missed, with a mean error in a change of 0.92 eV, against a bar of 0.35 and 1.76 for predicting no change", "least_change_taken_as_resolved": "0.95 eV"}, "conduction offset": {"bar": "missed, with a mean error in a change of 0.70 eV, against a bar of 0.35 and 1.42 for predicting no change", "least_change_taken_as_resolved": "0.95 eV"}}}, "known_limit": "Our DFT code often warns that a k-mesh, which is shifted off Γ, lacks the crystal's symmetry. For 107 bulk crystals with that warning, the HSE06 gaps were within 0.1 eV of VASP's. Its effect on the slabs is untested.", "warnings": ["Nothing tests how far the two crystals would react in time, or whether this interface could be grown. Other faces, endings or oxygen contents can give very different values."], "caution": "Some of these results are doubtful; see the notes after them.", "substrate": {"formula": "InGaO3", "space_group": "P6_3/mmc", "lattice_lengths_A": [3.322, 3.322, 12.027], "face": "(0001)", "cells_in_the_ending": 2, "outer_planes_before_relaxing": "GaO, O₂ at 2.0 Å", "on_the_relaxed_bare_face": "each element's outermost atom lies at a depth of 0.0 Å for O, 0.7 Å for Ga and 3.5 Å for In", "hse06_gap_eV": 3.3, "r2scan_rvv10_gap_without_spin_orbit_coupling_eV": 2.19, "spin_orbit_coupling_included": true, "bare_ionisation_energy_eV": 8.01, "bare_electron_affinity_eV": 4.71}, "film": {"formula": "Mg2GeO4", "space_group": "Fd-3m", "lattice_lengths_A": [8.221, 8.221, 8.221], "face": "(111)", "cells_in_the_ending": 2, "outer_planes_before_relaxing": "O₃, Mg₆ at 1.2 Å, O₈ at 2.4 Å, Ge₂ at 3.0 Å", "on_the_relaxed_bare_face": "each element's outermost atom lies at a depth of 0.0 Å for O, 0.9 Å for Mg and 3.0 Å for Ge", "note": "The lattice lengths are the unstrained crystal's, and the bare levels the strained film's.", "hse06_gap_eV": 5.25, "r2scan_rvv10_gap_without_spin_orbit_coupling_eV": 4.12, "spin_orbit_coupling_included": true, "bare_ionisation_energy_eV": 10.08, "bare_electron_affinity_eV": 4.83}, "fit": "2 cells of Mg₂GeO₄(111) on 6 of InGaO₃(0001), with [1-10] along [01-10], in 57.3 Å² and 202 atoms; the film is strained by −1.0% and −1.0% in the plane and +0.6% along its normal", "values": {"valence_offset_eV": 0.51, "conduction_offset_eV": 2.46, "work_of_separation_J_per_m2": 2.66, "shortest_distance_across_A": 1.81, "interface_dipole_eV": 2.58, "alignment": "staggered (type II), with the lower conduction edge in InGaO₃ and the higher valence edge in Mg₂GeO₄"}, "standard_errors": {}, "definitions": {"valence_offset_eV": "The film's valence edge less the substrate's.", "conduction_offset_eV": "The film's conduction edge less the substrate's.", "work_of_separation_J_per_m2": "The energy to part the interface into two relaxed slabs, with the film still strained.", "shortest_distance_across_A": "The shortest distance between an atom of the substrate and one of the film.", "interface_dipole_eV": "How far joining raises the film's levels against the substrate's, from where a common vacuum level puts them."}, "search": ["the learned potential PET-MAD, with D3's dispersion, relaxed 48 placings of 3 pairs of endings, and has a work of separation of 2.70 J/m² for this one", "InGaO₃(0001) is made neutral by a partly filled outer plane, and ends, before relaxing and in 2 cells of its face, in GaO, O₂ at 2.0 Å", "Mg₂GeO₄(111) is made neutral by a partly filled outer plane, and ends, before relaxing and in 2 cells of its face, in O₃, Mg₆ at 1.2 Å, O₈ at 2.4 Å, Ge₂ at 3.0 Å"], "other_endings": ["in the same DFT with Mg₂GeO₄ ending in O₅, Ge₂ at 0.6 Å, Mg₂ at 1.2 Å, Ge₂ at 1.8 Å, which ranks 0.17 J/m² behind: valence offset −0.07 eV, conduction offset +1.89 eV, dipole +1.66 eV and work of separation 2.48 J/m², with a bare ionisation energy of 9.74 eV for Mg₂GeO₄ and Ge–O nearest across (its joined cell's furthest atom, of O, moved 2.96 Å; less sure, for states deep in a bare slab's gap, a rearranged joined cell, a rearranged bare slab and the start of a reaction or of mixing)", "in the same DFT with Mg₂GeO₄ ending in Mg₃, O₈ at 1.2 Å, Ge₂ at 1.8 Å, Mg₂ at 2.4 Å, which ranks 1.50 J/m² behind: valence offset +2.23 eV, conduction offset +4.18 eV, dipole −0.35 eV and work of separation 1.25 J/m², with a bare ionisation energy of 5.44 eV for Mg₂GeO₄ and O–Ga nearest across (its joined cell's furthest atom, of Ga, moved 1.65 Å; less sure, for a field in a slab, a rearranged joined cell and a rearranged bare slab)"], "bonding": "shortest distance across 1.81 Å (O–Ga, the film's atom first); contacts within 1.17 times their covalent radii and 0.7 Å of both atoms' shortest: O–Ga 5.2 per nm² at 1.81–1.83 Å, Mg–O 10.5 per nm² at 2.00–2.30 Å", "structure": {"cell_A": [[-4.982, -2.877, 0.0], [4.982, -8.63, 0.0], [0.0, 0.0, 51.84]], "symbols": "Ga O O O In In O O Ga O Ga O O O In In O O Ga O Ga O O O In In O O O Ga Ga O O O In In O O Ga O Ga O O O In In O O Ga O Ga O O O In In O O O Ga Ga O O O In In O O Ga O Ga O O O In In O O Ga O Ga O O O In In O O O Ga O O O O O Ge Ge Mg Mg Ge Ge O O O O O O O O Mg Mg Mg Mg Mg Mg O O O O O O O O Ge Ge Mg Mg Ge Ge O O O O O O O O Mg Mg Mg Mg Mg Mg O O O O O O O O Ge Ge Mg Mg Ge Ge O O O O O O O O Mg Mg Mg Mg Mg Mg O O O O O O O O Ge Ge Mg Mg Ge Ge O O O O O O O O Mg Mg Mg Mg Mg Mg O O O", "substrate_atoms": 90, "positions_from_the_learned_potential_A": [[0.37, -7.46, 7.35], [-0.4, -5.99, 6.65], [1.62, -4.82, 9.21], [0.04, -7.65, 9.13], [3.28, -5.78, 10.17], [0.03, -5.73, 10.32], [-0.01, -3.84, 11.33], [-1.65, -6.7, 11.26], [-0.0, -3.84, 13.25], [-1.66, -8.63, 13.25], [-1.66, -6.71, 13.25], [-0.0, -5.75, 13.25], [-0.0, -3.84, 15.2], [-1.66, -6.71, 15.2], [-1.66, -8.63, 16.26], [-0.0, -5.75, 16.26], [1.66, -4.79, 17.31], [-0.0, -7.67, 17.31], [1.66, -4.79, 19.26], [-1.66, -8.63, 19.26], [-0.0, -7.67, 19.26], [-0.0, -5.75, 19.26], [1.79, -4.8, 21.28], [-0.06, -7.63, 21.18], [-1.63, -8.67, 22.45], [0.02, -5.7, 22.13], [0.01, -3.85, 23.25], [-1.26, -6.82, 23.58], [0.6, -8.54, 25.63], [0.24, -6.93, 24.74], [-1.29, -4.58, 7.35], [-2.06, -3.11, 6.65], [-0.04, -1.94, 9.21], [-1.62, -4.77, 9.13], [1.62, -2.9, 10.17], [-1.63, -2.86, 10.32], [3.31, -9.59, 11.33], [-3.31, -3.83, 11.26], [-1.66, -0.96, 13.25], [1.66, -2.88, 13.25], [-3.32, -3.84, 13.25], [-1.66, -2.88, 13.25], [-1.66, -0.96, 15.2], [-3.32, -3.84, 15.2], [1.66, -2.88, 16.26], [-1.66, -2.88, 16.26], [-0.0, -1.92, 17.31], [-1.66, -4.79, 17.31], [-0.0, -1.92, 19.26], [1.66, -2.88, 19.26], [-1.66, -4.79, 19.26], [-1.66, -2.88, 19.26], [-0.01, -1.86, 21.25], [-1.74, -4.83, 21.25], [1.63, -2.9, 22.32], [-1.63, -2.88, 22.31], [3.17, -9.49, 23.31], [-3.28, -3.88, 23.42], [-2.67, -5.42, 26.19], [-3.19, -3.85, 25.26], [-2.95, -1.71, 7.35], [1.26, -8.86, 6.65], [3.28, -7.69, 9.21], [1.7, -10.52, 9.13], [4.94, -8.65, 10.17], [1.69, -8.61, 10.32], [1.65, -6.72, 11.33], [0.01, -9.58, 11.26], [1.66, -6.71, 13.25], [0.0, 0.0, 13.25], [-0.0, -9.59, 13.25], [1.66, -8.63, 13.25], [1.66, -6.71, 15.2], [-0.0, -9.59, 15.2], [0.0, 0.0, 16.26], [1.66, -8.63, 16.26], [3.32, -7.67, 17.31], [1.66, -10.55, 17.31], [3.32, -7.67, 19.26], [0.0, 0.0, 19.26], [1.66, -10.55, 19.26], [1.66, -8.63, 19.26], [3.29, -7.64, 21.21], [-3.27, -2.01, 21.2], [4.96, -8.61, 22.25], [1.59, -8.64, 22.01], [1.56, -6.8, 23.38], [0.09, -9.65, 23.23], [-2.58, -2.13, 25.81], [2.32, -9.12, 24.92], [-1.16, -6.52, 45.19], [2.28, -7.25, 45.16], [-1.73, -1.4, 44.98], [-3.31, -4.33, 45.16], [0.34, -9.35, 44.88], [2.02, -8.81, 44.51], [-2.14, -5.32, 44.45], [0.7, -6.24, 44.53], [-4.46, -3.02, 44.23], [-1.33, -2.56, 43.66], [-0.93, -8.81, 43.57], [2.3, -5.76, 43.03], [-0.66, -4.21, 43.87], [-0.12, -7.32, 42.9], [-2.87, -2.88, 42.87], [-0.36, -10.27, 42.74], [-0.2, -1.53, 42.83], [2.22, -8.8, 42.73], [-2.62, -5.82, 42.77], [3.9, -8.8, 41.62], [1.51, -7.27, 41.71], [1.34, -10.18, 41.61], [-1.0, -5.97, 41.63], [-3.52, -4.41, 41.69], [1.58, -4.43, 41.72], [0.65, -5.84, 40.51], [-4.38, -3.03, 40.44], [0.63, -8.72, 40.44], [-1.9, -1.59, 40.44], [3.09, -7.31, 40.44], [0.63, -3.04, 40.52], [-1.85, -7.32, 40.45], [-1.82, -4.45, 40.5], [-1.03, -3.01, 39.86], [-1.03, -8.76, 39.86], [2.29, -8.76, 39.28], [-2.69, -5.89, 39.28], [0.62, -5.89, 38.69], [-4.36, -3.01, 38.69], [3.94, -8.76, 38.08], [1.47, -7.32, 38.08], [1.46, -10.21, 38.07], [-1.05, -5.88, 38.08], [-3.51, -4.45, 38.08], [1.46, -4.46, 38.07], [-1.03, -3.01, 38.08], [-1.03, -8.76, 38.08], [0.63, -3.01, 36.89], [-1.86, -1.57, 36.89], [-1.86, -4.45, 36.89], [0.63, -8.76, 36.89], [-1.86, -7.33, 36.89], [3.12, -7.33, 36.89], [2.28, -8.77, 35.69], [-2.7, -5.89, 35.69], [-2.68, -3.02, 35.69], [-0.21, -4.45, 35.69], [-0.2, -1.56, 35.7], [2.3, -5.89, 35.69], [-0.21, -10.21, 35.69], [-0.2, -7.32, 35.7], [0.63, -5.88, 35.08], [-4.35, -3.01, 35.08], [-1.03, -3.01, 34.5], [-1.03, -8.76, 34.5], [2.28, -8.77, 33.91], [-2.7, -5.89, 33.91], [0.62, -3.0, 33.31], [-1.85, -1.57, 33.3], [-1.86, -4.46, 33.3], [0.62, -8.76, 33.31], [-1.85, -7.32, 33.3], [3.12, -7.34, 33.3], [0.63, -5.88, 33.3], [-4.35, -3.01, 33.3], [2.29, -5.89, 32.11], [-0.2, -4.45, 32.11], [-0.2, -7.33, 32.11], [-2.69, -3.01, 32.11], [-0.2, -10.2, 32.11], [-0.2, -1.57, 32.11], [-1.03, -3.04, 31.01], [-1.04, -8.74, 30.85], [-1.0, -5.88, 30.91], [1.45, -7.29, 30.92], [1.44, -4.47, 30.94], [3.96, -8.74, 30.94], [-3.52, -4.44, 30.94], [1.46, -10.19, 30.95], [2.29, -8.75, 30.32], [-2.69, -5.9, 30.39], [0.68, -5.89, 29.64], [-4.42, -2.81, 29.61], [-1.06, -3.09, 29.26], [-1.03, -8.72, 29.04], [2.3, -5.81, 28.35], [-0.17, -4.39, 28.45], [-0.23, -7.27, 28.41], [-2.65, -3.04, 28.58], [-0.23, -10.1, 28.36], [-0.28, -1.63, 28.69], [2.27, -8.75, 28.6], [-2.69, -5.94, 28.64], [-1.55, -1.05, 27.26], [1.54, -7.43, 27.28], [-0.04, -10.3, 26.34], [-1.08, -5.76, 27.35], [-3.61, -4.48, 27.69], [1.47, -4.36, 27.18], [0.52, -5.81, 26.17], [0.26, -0.78, 26.25], [3.07, -7.94, 26.09]], "relaxed_positions_A": [[0.37, -7.46, 7.35], [-0.4, -5.99, 6.65], [1.62, -4.82, 9.21], [0.04, -7.65, 9.13], [3.28, -5.78, 10.17], [0.03, -5.73, 10.32], [-0.01, -3.84, 11.33], [-1.65, -6.7, 11.26], [0.0, -3.84, 13.25], [-1.66, -8.63, 13.25], [-1.66, -6.71, 13.25], [0.0, -5.75, 13.25], [0.0, -3.84, 15.2], [-1.66, -6.71, 15.2], [-1.66, -8.63, 16.26], [0.0, -5.75, 16.26], [1.66, -4.79, 17.31], [0.0, -7.67, 17.31], [1.66, -4.79, 19.26], [-1.66, -8.63, 19.26], [0.0, -7.67, 19.26], [0.0, -5.75, 19.26], [1.78, -4.79, 21.26], [-0.07, -7.63, 21.16], [-1.64, -8.67, 22.44], [0.01, -5.69, 22.13], [0.01, -3.84, 23.25], [-1.27, -6.81, 23.56], [0.6, -8.56, 25.6], [0.23, -6.94, 24.76], [-1.29, -4.58, 7.35], [-2.06, -3.11, 6.65], [-0.04, -1.94, 9.21], [-1.62, -4.77, 9.13], [1.62, -2.9, 10.17], [-1.63, -2.86, 10.32], [3.31, -9.59, 11.33], [-3.31, -3.83, 11.26], [-1.66, -0.96, 13.25], [1.66, -2.88, 13.25], [-3.32, -3.84, 13.25], [-1.66, -2.88, 13.25], [-1.66, -0.96, 15.2], [-3.32, -3.84, 15.2], [1.66, -2.88, 16.26], [-1.66, -2.88, 16.26], [0.0, -1.92, 17.31], [-1.66, -4.79, 17.31], [0.0, -1.92, 19.26], [1.66, -2.88, 19.26], [-1.66, -4.79, 19.26], [-1.66, -2.88, 19.26], [0.0, -1.87, 21.24], [-1.74, -4.82, 21.24], [1.65, -2.9, 22.35], [-1.63, -2.87, 22.33], [3.17, -9.48, 23.3], [-3.28, -3.87, 23.41], [-2.64, -5.41, 26.17], [-3.18, -3.84, 25.27], [-2.95, -1.71, 7.35], [1.26, -8.86, 6.65], [3.28, -7.69, 9.21], [1.7, -10.52, 9.13], [4.94, -8.65, 10.17], [1.69, -8.61, 10.32], [1.65, -6.72, 11.33], [0.01, -9.58, 11.26], [1.66, -6.71, 13.25], [0.0, 0.0, 13.25], [0.0, -9.59, 13.25], [1.66, -8.63, 13.25], [1.66, -6.71, 15.2], [0.0, -9.59, 15.2], [0.0, 0.0, 16.26], [1.66, -8.63, 16.26], [3.32, -7.67, 17.31], [1.66, -10.55, 17.31], [3.32, -7.67, 19.26], [0.0, 0.0, 19.26], [1.66, -10.55, 19.26], [1.66, -8.63, 19.26], [3.29, -7.64, 21.19], [-3.27, -2.0, 21.19], [4.96, -8.61, 22.26], [1.59, -8.64, 22.02], [1.55, -6.79, 23.36], [0.08, -9.64, 23.2], [-2.52, -2.14, 25.78], [2.35, -9.12, 24.94], [-1.16, -6.53, 45.22], [2.27, -7.26, 45.19], [-1.73, -1.4, 45.01], [-3.31, -4.33, 45.19], [0.34, -9.35, 44.91], [2.02, -8.81, 44.53], [-2.14, -5.33, 44.48], [0.7, -6.24, 44.55], [-4.46, -3.02, 44.26], [-1.33, -2.57, 43.69], [-0.94, -8.81, 43.6], [2.3, -5.77, 43.06], [-0.66, -4.21, 43.9], [-0.12, -7.32, 42.93], [-2.87, -2.89, 42.9], [-0.36, -10.27, 42.77], [-0.2, -1.53, 42.86], [2.22, -8.8, 42.76], [-2.62, -5.82, 42.8], [3.9, -8.81, 41.64], [1.51, -7.28, 41.73], [1.33, -10.19, 41.64], [-1.0, -5.98, 41.66], [-3.52, -4.41, 41.72], [1.58, -4.43, 41.74], [0.65, -5.85, 40.53], [-4.38, -3.04, 40.47], [0.63, -8.72, 40.47], [-1.9, -1.6, 40.47], [3.09, -7.31, 40.47], [0.63, -3.04, 40.55], [-1.85, -7.32, 40.48], [-1.82, -4.46, 40.53], [-1.03, -3.01, 39.89], [-1.03, -8.77, 39.89], [2.29, -8.77, 39.3], [-2.69, -5.89, 39.3], [0.62, -5.9, 38.72], [-4.36, -3.02, 38.72], [3.94, -8.76, 38.11], [1.47, -7.33, 38.11], [1.46, -10.22, 38.1], [-1.05, -5.89, 38.11], [-3.51, -4.45, 38.11], [1.46, -4.47, 38.1], [-1.03, -3.01, 38.11], [-1.03, -8.77, 38.11], [0.63, -3.02, 36.92], [-1.86, -1.58, 36.92], [-1.86, -4.46, 36.92], [0.63, -8.77, 36.92], [-1.86, -7.33, 36.92], [3.12, -7.33, 36.92], [2.28, -8.77, 35.72], [-2.7, -5.9, 35.72], [-2.68, -3.02, 35.72], [-0.22, -4.46, 35.72], [-0.2, -1.57, 35.73], [2.3, -5.9, 35.72], [-0.22, -10.21, 35.72], [-0.2, -7.32, 35.73], [0.63, -5.89, 35.11], [-4.35, -3.01, 35.11], [-1.03, -3.02, 34.53], [-1.03, -8.77, 34.53], [2.28, -8.77, 33.94], [-2.7, -5.9, 33.94], [0.61, -3.01, 33.34], [-1.85, -1.57, 33.33], [-1.86, -4.47, 33.33], [0.61, -8.76, 33.34], [-1.85, -7.33, 33.33], [3.12, -7.34, 33.33], [0.63, -5.89, 33.33], [-4.35, -3.01, 33.33], [2.29, -5.89, 32.14], [-0.2, -4.45, 32.14], [-0.2, -7.33, 32.14], [-2.69, -3.02, 32.14], [-0.2, -10.21, 32.14], [-0.2, -1.58, 32.14], [-1.03, -3.05, 31.02], [-1.05, -8.75, 30.87], [-1.0, -5.88, 30.92], [1.45, -7.3, 30.93], [1.44, -4.48, 30.94], [3.97, -8.75, 30.95], [-3.53, -4.44, 30.94], [1.46, -10.2, 30.96], [2.29, -8.76, 30.35], [-2.69, -5.9, 30.41], [0.67, -5.9, 29.67], [-4.41, -2.83, 29.64], [-1.05, -3.09, 29.28], [-1.03, -8.73, 29.07], [2.3, -5.83, 28.37], [-0.17, -4.4, 28.46], [-0.23, -7.29, 28.41], [-2.63, -3.03, 28.56], [-0.23, -10.11, 28.38], [-0.27, -1.64, 28.69], [2.28, -8.75, 28.62], [-2.69, -5.95, 28.65], [-1.55, -1.07, 27.3], [1.55, -7.44, 27.32], [-0.06, -10.3, 26.4], [-1.08, -5.77, 27.38], [-3.6, -4.48, 27.7], [1.46, -4.38, 27.23], [0.53, -5.83, 26.17], [0.28, -0.76, 26.25], [3.07, -7.94, 26.1]], "largest_force_eV_per_A": 0.066}, "notes_on_the_results": {"warnings": ["InGaO₃'s bare levels, and so the dipole, are those of its partly filled plane, and may be far from a real surface's. So may the line-up, where the crystals hardly bond.", "Alone, the slab of Mg₂GeO₄ has states deep in its gap, as a face that isn't fully reconstructed does. Its bare levels, the dipole and the work may therefore be far from a real surface's, and so may the line-up where the crystals hardly bond.", "The joined cell has rearranged, moving an atom of O in InGaO₃ by 2.6 Å and an atom of Mg in Mg₂GeO₄ by 1.8 Å, and another search could end elsewhere.", "The crystals have begun to react or mix, and the values include that. These atoms have lost at least half of their shortest bonds to their own crystal, and are bonded to the other: 1 O of InGaO₃ (from Ga to Mg).", "Alone, the slab of Mg₂GeO₄ has rearranged, moving an atom of O by 1.7 Å. Its bare levels are that slab's, and the work is measured against it."]}, "run_times": ["structure search with the learned potential PET-MAD and D3 (202 atoms): 925 s on 16 vCPUs (AMD EPYC).", "r²SCAN+rVV10 potentials and edges of a bulk crystal in our DFT code, 2 runs (10 to 14 atoms): 4 to 6 s each on 16 vCPUs (AMD EPYC).", "HSE06 band edges of a bulk crystal in our DFT code, 2 runs (10 to 14 atoms): 8 to 12 s each on 16 vCPUs (AMD EPYC).", "r²SCAN+rVV10 relaxation of a slab in our DFT code, 7 runs (90 to 202 atoms): 71 to 669 s each on 16 vCPUs (AMD EPYC, Intel Xeon).", "r²SCAN+rVV10 single point of a slab in our DFT code, 7 runs (90 to 202 atoms): 36 to 190 s each on 16 vCPUs (AMD EPYC, Intel Xeon)."]}